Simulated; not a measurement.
{"solid": "Zr2Zn", "about": "A crystal that was calculated as a possible film or rival in conductors' atomic layer deposition. It may be unstable, or no solid at these temperatures. It was relaxed from a database's structure, with no shaking. No other forms were searched, so this needn't be the lowest or the usual one.", "method": "Plane-wave PAW DFT, with no Hubbard U or spin–orbit coupling. rev-vdW-DF2 made the structures, and the other functionals are single points on those. Each energy had a search for lower electronic states, and is extrapolated to no smearing. optB88-vdW is close kin to rev-vdW-DF2, so their agreement shows little, and RPBE has no dispersion, which leaves layered and molecular crystals strained or unbound. Every functional's thermal terms come from rev-vdW-DF2's harmonic phonons (by phonopy), at a fixed volume, with no electronic, magnetic or configurational entropy. Melting, sublimation and other changes of phase are ignored.", "lab_check": "This sort of solid hasn't been checked against measurements here.", "formation_in_eV_an_atom": {"from": "solid Zr and solid Zn", "static_energy": {"rev-vdW-DF2": -0.184, "r²SCAN+rVV10": -0.209, "optB88-vdW": -0.186, "RPBE": -0.173}, "agreement_on_that": "The methods agree on the sign, and range over 0.04 eV an atom, or 19% of their mean.", "enthalpy_at_298_K": {"rev-vdW-DF2": -0.183, "r²SCAN+rVV10": -0.209, "optB88-vdW": -0.186, "RPBE": -0.173}, "free_energy_at_200_°C": {"rev-vdW-DF2": -0.181, "r²SCAN+rVV10": -0.206, "optB88-vdW": -0.183, "RPBE": -0.17}, "free_energy_at_300_°C": {"rev-vdW-DF2": -0.18, "r²SCAN+rVV10": -0.206, "optB88-vdW": -0.183, "RPBE": -0.17}, "free_energy_at_400_°C": {"rev-vdW-DF2": -0.18, "r²SCAN+rVV10": -0.205, "optB88-vdW": -0.182, "RPBE": -0.169}}, "in_rev-vdW-DF2": {"space_group": "I4/mmm (139)", "volume_in_Å³_an_atom": 20.13, "shortest_distances_in_Å": {"Zn–Zn": 3.281, "Zn–Zr": 2.91, "Zr–Zr": 3.129}, "structure": {"cell": {"a_Å": 3.281, "b_Å": 3.281, "c_Å": 6.073, "alpha": 105.671, "beta": 74.329, "gamma": 90.0}, "fractional_positions": "Zr 0.6565 0.3435 0.6871; Zr 0.3435 0.6565 0.3129; Zn 0.0000 0.0000 0.0000"}, "phonons": {"atoms_in_the_supercell": 27, "highest_in_cm⁻¹_with_no_LO–TO_splitting": 208, "zero_point_energy_in_eV_an_atom": 0.024, "entropy_at_298_K_in_J/K_a_mole_of_formula_units": 119.8}}, "doubts": ["Some of these results are doubtful; see the notes after them."], "notes_on_the_results": {"doubts": ["0.4% of its modes are imaginary, down to 21i cm⁻¹, so either this structure would distort or the supercell or its k-mesh is too small. They count as 50 cm⁻¹, which makes its entropy doubtful."]}, "run_times": ["rev-vdW-DF2 relaxation of a crystal (3 atoms): 9 s on 16 vCPUs (AMD EPYC).", "rev-vdW-DF2 single point, with a search for lower electronic states (3 atoms): 20 s on 16 vCPUs (Intel Xeon).", "r²SCAN+rVV10 single point, with a search for lower electronic states (3 atoms): 45 s on 16 vCPUs (Intel Xeon).", "optB88-vdW single point, with a search for lower electronic states (3 atoms): 67 s on 16 vCPUs (Intel Xeon).", "RPBE single point, with a search for lower electronic states (3 atoms): 29 s on 16 vCPUs (Intel Xeon).", "rev-vdW-DF2 forces for phonopy's finite displacements, in the DFT code (27 atoms): 56 s on 16 vCPUs (Intel Xeon)."]}